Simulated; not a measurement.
{"series": "ScSi (CrB type) with any excess held in solution", "what_changes": "the composition", "about": "These values are gathered from the members' own records, and the series may have further members that aren't given here. A pair of members is compared in the methods that have both. The methods disagree on it if two put it in opposite orders, each by more than any stated margin, and it's otherwise too close to tell if one is within that margin. Signs are counted likewise. A percentage is null where the mean size is within the margin. Agreement between methods doesn't show that they're right.", "quantities": [{"quantity": "the activation energy for carrying Sc through the bulk, in the direction where it's least, in eV", "methods_and_checks": ["Plane-wave DFT, on the structures of each member's meta-GGA, which began from a learned potential's search. PBEsol and RPBE are single points. An activation energy is the slope of the net transport's Arrhenius plot at 300 °C, with dilute defects in equilibrium, and includes their formation. In a compound a tracer's can be lower. This method missed its lab check. The main method differed from the measured values of 12 energies of vacancies' formation and migration by 12% on average; 5 elements' activation energies of self-diffusion by 3% on average; 5 elements' diffusion coefficients at high temperatures by a factor of 6.9 on average (all too low); 7 tracers' activation energies in compounds by 27% on average (5 too high); and 4 tracers' diffusion coefficients in compounds by a factor of 110 on average (all too low). Those are in Al, Co, Cu, Mo, MoSi2, Ni2Si, Ni3Al, NiAl, TiAl and W, and we found no firm value for Ru, Rh or Ir. Only the compounds' tracers were outside our limits. Compounds were taken as exactly stoichiometric, though a slight excess of one element can move their energies by more than these misses."], "members": [{"member": "0.2 at.% more Si", "note": "For the Si antisite with a vacancy: The potential's search left paths untried or unsettled that might be lower.", "r²SCAN": 2.13, "PBEsol": 2.51, "RPBE": 2.0}, {"member": "stoichiometric", "note": "For the Si vacancy: The potential's search left paths untried or unsettled that might be lower along a and along b.", "r²SCAN": 4.36, "PBEsol": 4.5, "RPBE": 4.03}, {"member": "0.2 at.% more Sc", "note": "For the Si vacancy: The potential's search left paths untried or unsettled that might be lower along a and along b.", "r²SCAN": 1.97, "PBEsol": 1.87, "RPBE": 1.76}], "agreement": {"margin": 0.05, "all methods": {"on_each_member's_sign": {"agree": 3, "disagree": 0}, "on_each_pair's_order": {"agree": 3, "disagree": 0}}, "PBEsol against r²SCAN": {"on_each_member's_sign": {"agree": 3, "disagree": 0}, "on_each_pair's_order": {"agree": 3, "disagree": 0}, "mean_difference": 0.14, "mean_absolute_difference_as_percent_of_the_mean_size": 7.3, "mean_absolute_difference_in_changes_between_members_as_percent_of_their_mean_size": 20.1}, "RPBE against r²SCAN": {"on_each_member's_sign": {"agree": 3, "disagree": 0}, "on_each_pair's_order": {"agree": 3, "disagree": 0}, "mean_difference": -0.223, "mean_absolute_difference_as_percent_of_the_mean_size": 7.9, "mean_absolute_difference_in_changes_between_members_as_percent_of_their_mean_size": 8.4}}}, {"quantity": "the activation energy for carrying Si through the bulk, in the direction where it's least, in eV", "methods_and_checks": ["Plane-wave DFT, on the structures of each member's meta-GGA, which began from a learned potential's search. PBEsol and RPBE are single points. An activation energy is the slope of the net transport's Arrhenius plot at 300 °C, with dilute defects in equilibrium, and includes their formation. In a compound a tracer's can be lower. This method missed its lab check. The main method differed from the measured values of 12 energies of vacancies' formation and migration by 12% on average; 5 elements' activation energies of self-diffusion by 3% on average; 5 elements' diffusion coefficients at high temperatures by a factor of 6.9 on average (all too low); 7 tracers' activation energies in compounds by 27% on average (5 too high); and 4 tracers' diffusion coefficients in compounds by a factor of 110 on average (all too low). Those are in Al, Co, Cu, Mo, MoSi2, Ni2Si, Ni3Al, NiAl, TiAl and W, and we found no firm value for Ru, Rh or Ir. Only the compounds' tracers were outside our limits. Compounds were taken as exactly stoichiometric, though a slight excess of one element can move their energies by more than these misses."], "members": [{"member": "0.2 at.% more Si", "note": "For the Si antisite with a vacancy: The potential's search left paths untried or unsettled that might be lower.", "r²SCAN": 2.13, "PBEsol": 2.51, "RPBE": 2.0}, {"member": "stoichiometric", "note": "For the Si vacancy: The potential's search left paths untried or unsettled that might be lower along a and along b.", "r²SCAN": 2.81, "PBEsol": 2.86, "RPBE": 2.54}, {"member": "0.2 at.% more Sc", "note": "For the Si vacancy: The potential's search left paths untried or unsettled that might be lower along a and along b.", "r²SCAN": 1.14, "PBEsol": 1.13, "RPBE": 0.97}], "agreement": {"margin": 0.05, "all methods": {"on_each_member's_sign": {"agree": 3, "disagree": 0}, "on_each_pair's_order": {"agree": 3, "disagree": 0}}, "PBEsol against r²SCAN": {"on_each_member's_sign": {"agree": 3, "disagree": 0}, "on_each_pair's_order": {"agree": 3, "disagree": 0}, "mean_difference": 0.14, "mean_absolute_difference_as_percent_of_the_mean_size": 7.2, "mean_absolute_difference_in_changes_between_members_as_percent_of_their_mean_size": 23.4}, "RPBE against r²SCAN": {"on_each_member's_sign": {"agree": 3, "disagree": 0}, "on_each_pair's_order": {"agree": 3, "disagree": 0}, "mean_difference": -0.19, "mean_absolute_difference_as_percent_of_the_mean_size": 9.4, "mean_absolute_difference_in_changes_between_members_as_percent_of_their_mean_size": 8.4}}}, {"quantity": "the activation energy for carrying whole formula units through the bulk, in the direction where it's least, in eV", "methods_and_checks": ["Plane-wave DFT, on the structures of each member's meta-GGA, which began from a learned potential's search. PBEsol and RPBE are single points. An activation energy is the slope of the net transport's Arrhenius plot at 300 °C, with dilute defects in equilibrium, and includes their formation. In a compound a tracer's can be lower. This method missed its lab check. The main method differed from the measured values of 12 energies of vacancies' formation and migration by 12% on average; 5 elements' activation energies of self-diffusion by 3% on average; 5 elements' diffusion coefficients at high temperatures by a factor of 6.9 on average (all too low); 7 tracers' activation energies in compounds by 27% on average (5 too high); and 4 tracers' diffusion coefficients in compounds by a factor of 110 on average (all too low). Those are in Al, Co, Cu, Mo, MoSi2, Ni2Si, Ni3Al, NiAl, TiAl and W, and we found no firm value for Ru, Rh or Ir. Only the compounds' tracers were outside our limits. Compounds were taken as exactly stoichiometric, though a slight excess of one element can move their energies by more than these misses."], "members": [{"member": "0.2 at.% more Si", "note": "For the Si antisite with a vacancy: The potential's search left paths untried or unsettled that might be lower.", "r²SCAN": 2.87, "PBEsol": 3.2, "RPBE": 2.71}, {"member": "stoichiometric", "note": "For the Si vacancy: The potential's search left paths untried or unsettled that might be lower along a and along b.", "r²SCAN": 4.36, "PBEsol": 4.51, "RPBE": 4.03}, {"member": "0.2 at.% more Sc", "note": "For the Si vacancy: The potential's search left paths untried or unsettled that might be lower along a and along b.", "r²SCAN": 1.97, "PBEsol": 1.87, "RPBE": 1.76}], "agreement": {"margin": 0.05, "all methods": {"on_each_member's_sign": {"agree": 3, "disagree": 0}, "on_each_pair's_order": {"agree": 3, "disagree": 0}}, "PBEsol against r²SCAN": {"on_each_member's_sign": {"agree": 3, "disagree": 0}, "on_each_pair's_order": {"agree": 3, "disagree": 0}, "mean_difference": 0.127, "mean_absolute_difference_as_percent_of_the_mean_size": 6.3, "mean_absolute_difference_in_changes_between_members_as_percent_of_their_mean_size": 18.0}, "RPBE against r²SCAN": {"on_each_member's_sign": {"agree": 3, "disagree": 0}, "on_each_pair's_order": {"agree": 3, "disagree": 0}, "mean_difference": -0.233, "mean_absolute_difference_as_percent_of_the_mean_size": 7.6, "mean_absolute_difference_in_changes_between_members_as_percent_of_their_mean_size": 7.1}}}]}